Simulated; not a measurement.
{"material": "P-4m2 AlInP₂(001) [zincblende (100)] on I4/mmm K₂MgH₄(001)", "family": "junctions of semiconductors and insulators", "design": {"substrate": "K2MgH4", "film": "AlInP2", "fit": 1}, "method": "One abrupt interface between two stoichiometric slabs in vacuum, at 0 K, with the film strained to the substrate. Indices are on the axes of each space group's standard setting. Each crystal was relaxed beforehand in r²SCAN+rVV10 in VASP. The learned potential PET-MAD ranked its faces and endings, and with D3 chose the arrangement, and but for magnetic metals and some other magnets set the film's thinning and inner displacements and each slab's far face, which DFT holds as they are. r²SCAN+rVV10 in our DFT code (PAW, 480 eV, dipole correction) relaxed up to 6 Å on each side of the interface, and the same atoms of each slab alone, for up to three pairs of endings. The values are those of the pair with the highest work of separation less the cost of its two cuts, which is the potential's less what the bare slabs gain in DFT. Band edges are those of the unstrained bulk crystals in HSE06, plus any spin–orbit shift from r²SCAN in VASP, lined up by the atoms' potentials in each slab's middle, and followed to the interface along any field there.", "check_against_measurements": {"summary": "The valence offsets were compared with published measurements on 103 pairs, whatever face was measured, and the conduction offsets on 40, many of them derived from measured gaps. They were 0.91 and 0.93 eV off (root mean square). Half of the valence offsets were within 0.38 eV, but 19 missed by over 1 eV, and the worst by 3.9 eV. Sorted afterwards, those with a face that is said to be made neutral by a partly filled plane, or with a warning of a field, did no better than predicting no change, and those with a gap of over 6 eV were about 1.2 eV off. The work and the dipole are unchecked. About a fifth of the library was added after this comparison: most of its magnets, ordered alloys and semimetals, every crystal of over 24 atoms, and those with Pr, Nd or a noble gas.", "properties": {"valence offset": {"bar": "missed, with a mean error in a change of 0.92 eV, against a bar of 0.35 and 1.76 for predicting no change", "least_change_taken_as_resolved": "0.95 eV"}, "conduction offset": {"bar": "missed, with a mean error in a change of 0.70 eV, against a bar of 0.35 and 1.42 for predicting no change", "least_change_taken_as_resolved": "0.95 eV"}}}, "warnings": ["Under this face, AlInP₂'s ordered cell has planes with unlike shares of In and Al, where a random alloy's are alike. So its bare levels and the values belong to this ordering and ending, and needn't be the alloy's.", "AlInP₂ is a small ordered cell, which stands for a crystal whose mixed atoms are usually disordered. Its gap and band edges may differ from a random one's by a few tenths of an eV.", "Nothing tests how far the two crystals would react in time, or whether this interface could be grown. Other faces, endings or oxygen contents can give very different values."], "caution": "Some of these results are doubtful; see the notes after them.", "substrate": {"formula": "K2MgH4", "space_group": "I4/mmm", "lattice_lengths_A": [3.986, 3.986, 13.451], "face": "(001)", "cells_in_the_ending": 1, "outer_planes_before_relaxing": "KH, MgH₂ at 2.0 Å", "on_the_relaxed_bare_face": "each element's outermost atom lies at a depth of 0.0 Å for H, 0.0 Å for K and 2.0 Å for Mg", "hse06_gap_eV": 4.6, "r2scan_rvv10_gap_without_spin_orbit_coupling_eV": 4.06, "spin_orbit_coupling_included": false, "bare_ionisation_energy_eV": 4.19, "bare_electron_affinity_eV": -0.42}, "film": {"formula": "AlInP2", "space_group": "P-4m2", "lattice_lengths_A": [4.0, 4.0, 5.688], "face": "(001)", "cells_in_the_ending": 2, "outer_planes_before_relaxing": "In, P₂ at 1.5 Å, Al₂ at 2.8 Å", "on_the_relaxed_bare_face": "each element's outermost atom lies at a depth of 0.0 Å for In, 0.4 Å for P and 1.7 Å for Al", "note": "The lattice lengths are the unstrained crystal's, and the bare levels the strained film's.", "hse06_gap_eV": 2.19, "r2scan_rvv10_gap_without_spin_orbit_coupling_eV": 1.84, "spin_orbit_coupling_included": true, "bare_ionisation_energy_eV": 5.22, "bare_electron_affinity_eV": 3.03}, "fit": "2 cells of AlInP₂(001) on 2 of K₂MgH₄(001), with [110] along [1-10], in 31.8 Å² and 74 atoms; the film is strained by −0.3% and −0.3% in the plane and +0.4% along its normal", "values": {"valence_offset_eV": 1.33, "conduction_offset_eV": -1.08, "work_of_separation_J_per_m2": 0.65, "shortest_distance_across_A": 2.03, "interface_dipole_eV": 2.36, "alignment": "straddling (type I), with the lower conduction edge in AlInP₂ and the higher valence edge in AlInP₂"}, "standard_errors": {}, "definitions": {"valence_offset_eV": "The film's valence edge less the substrate's.", "conduction_offset_eV": "The film's conduction edge less the substrate's.", "work_of_separation_J_per_m2": "The energy to part the interface into two relaxed slabs, with the film still strained.", "shortest_distance_across_A": "The shortest distance between an atom of the substrate and one of the film.", "interface_dipole_eV": "How far joining raises the film's levels against the substrate's, from where a common vacuum level puts them."}, "search": ["the learned potential PET-MAD, with D3's dispersion, relaxed 32 placings, and has a work of separation of 0.75 J/m² for this one", "K₂MgH₄ ends, before relaxing and in one cell of its face, in KH, MgH₂ at 2.0 Å", "AlInP₂(001) is made neutral by a partly filled outer plane, and ends, before relaxing and in 2 cells of its face, in In, P₂ at 1.5 Å, Al₂ at 2.8 Å", "AlInP₂'s indices are on its ordered cell's axes, and its (001) is the (100) face of its parent zincblende"], "other_endings": [], "bonding": "shortest distance across 2.03 Å (In–H, the film's atom first); contacts within 1.17 times their covalent radii and 0.7 Å of both atoms' shortest: P–K 12.6 per nm² at 3.50–3.52 Å", "structure": {"cell_A": [[3.986, 3.986, 0.0], [-3.986, 3.986, 0.0], [0.0, 0.0, 53.76]], "symbols": "H K Mg H H K H H K Mg H H K H H K Mg H H K H H K Mg H H K H H K Mg H H K H H K Mg H H K H In P P Al Al P P In In P P Al Al P P In In P P Al Al P P In In P P Al Al P P In", "substrate_atoms": 42, "positions_from_the_learned_potential_A": [[3.98, 3.98, 6.65], [-2.0, 5.97, 6.68], [3.98, 3.99, 8.62], [-2.0, 3.99, 8.64], [0.0, 1.99, 8.64], [1.99, 1.99, 10.56], [3.98, 3.98, 10.62], [1.99, 1.99, 13.33], [0.0, 0.0, 13.38], [1.99, 1.99, 15.33], [0.0, 1.99, 15.33], [-1.99, 3.99, 15.33], [0.0, 0.0, 17.27], [1.99, 1.99, 17.32], [0.0, 7.97, 20.06], [-1.99, 5.98, 20.08], [-3.98, 3.99, 22.03], [-1.93, 3.99, 22.01], [0.01, 2.04, 22.0], [-1.98, 5.98, 24.05], [-3.98, 3.98, 23.86], [-0.01, 3.98, 6.65], [1.99, 5.97, 6.68], [-0.0, 3.99, 8.62], [1.99, 3.99, 8.64], [0.0, 5.98, 8.64], [1.99, 5.98, 10.56], [-0.0, 3.98, 10.62], [-1.99, 1.99, 13.33], [0.0, 3.99, 13.38], [-1.99, 1.99, 15.33], [0.0, 5.98, 15.33], [1.99, 3.99, 15.33], [0.0, 3.99, 17.27], [-1.99, 1.99, 17.32], [0.01, 3.98, 19.96], [2.0, 5.97, 20.08], [0.01, 3.99, 21.89], [1.95, 3.99, 22.01], [0.01, 5.93, 22.0], [-1.98, 1.99, 24.05], [0.0, 3.98, 24.28], [-3.95, 3.97, 47.11], [1.67, 3.98, 46.8], [-1.6, 3.98, 46.8], [-1.96, 1.99, 45.44], [-1.96, 5.97, 45.44], [0.03, 1.97, 44.12], [0.03, 5.99, 44.12], [-3.96, 3.98, 42.57], [0.03, 3.98, 42.57], [2.02, 3.98, 41.01], [-1.97, 3.98, 41.01], [-1.97, 1.98, 39.71], [-1.97, 5.97, 39.71], [0.03, 1.98, 38.41], [0.03, 5.97, 38.41], [-3.96, 3.98, 36.86], [0.03, 3.98, 36.86], [2.02, 3.98, 35.3], [-1.97, 3.98, 35.3], [-1.97, 1.98, 34.0], [-1.97, 5.97, 34.0], [0.03, 1.98, 32.71], [0.03, 5.97, 32.71], [-3.96, 3.98, 31.12], [0.03, 3.98, 31.16], [1.99, 3.98, 29.6], [-1.94, 3.98, 29.6], [-1.96, 1.98, 28.28], [-1.97, 5.98, 28.28], [0.03, 1.66, 26.94], [0.03, 6.31, 26.94], [0.02, 3.98, 26.27]], "relaxed_positions_A": [[3.98, 3.98, 6.65], [-2.0, 5.97, 6.68], [3.98, 3.99, 8.62], [-2.0, 3.99, 8.64], [0.0, 1.99, 8.64], [1.99, 1.99, 10.56], [3.98, 3.98, 10.62], [1.99, 1.99, 13.33], [0.0, 0.0, 13.38], [1.99, 1.99, 15.33], [0.0, 1.99, 15.33], [-1.99, 3.99, 15.33], [0.0, 0.0, 17.27], [1.99, 1.99, 17.32], [0.01, 7.97, 20.05], [-1.99, 5.98, 20.09], [-3.98, 3.98, 22.04], [-1.94, 3.98, 22.02], [0.01, 2.04, 22.01], [-1.98, 5.98, 24.08], [-3.98, 3.98, 23.87], [-0.01, 3.98, 6.65], [1.99, 5.97, 6.68], [-0.0, 3.99, 8.62], [1.99, 3.99, 8.64], [0.0, 5.98, 8.64], [1.99, 5.98, 10.56], [-0.0, 3.98, 10.62], [-1.99, 1.99, 13.33], [0.0, 3.99, 13.38], [-1.99, 1.99, 15.33], [0.0, 5.98, 15.33], [1.99, 3.99, 15.33], [0.0, 3.99, 17.27], [-1.99, 1.99, 17.32], [0.01, 3.98, 19.96], [2.0, 5.98, 20.09], [0.01, 3.98, 21.92], [1.95, 3.99, 22.02], [0.01, 5.93, 22.01], [-1.98, 1.99, 24.08], [0.01, 3.98, 24.26], [-3.96, 3.97, 47.13], [1.67, 3.99, 46.81], [-1.6, 3.99, 46.82], [-1.96, 1.99, 45.45], [-1.96, 5.98, 45.45], [0.03, 1.97, 44.13], [0.03, 5.99, 44.13], [-3.96, 3.98, 42.58], [0.03, 3.98, 42.58], [2.02, 3.98, 41.03], [-1.97, 3.98, 41.03], [-1.97, 1.99, 39.73], [-1.97, 5.97, 39.73], [0.03, 1.99, 38.43], [0.03, 5.97, 38.43], [-3.96, 3.98, 36.87], [0.03, 3.98, 36.87], [2.02, 3.98, 35.32], [-1.97, 3.98, 35.32], [-1.97, 1.99, 34.02], [-1.97, 5.97, 34.02], [0.03, 1.99, 32.72], [0.03, 5.97, 32.72], [-3.96, 3.98, 31.16], [0.03, 3.98, 31.18], [2.0, 3.98, 29.61], [-1.95, 3.98, 29.61], [-1.97, 1.99, 28.31], [-1.97, 5.98, 28.31], [0.03, 1.66, 26.95], [0.03, 6.3, 26.95], [0.02, 3.98, 26.29]], "largest_force_eV_per_A": 0.068}, "notes_on_the_results": {"known_limit": "Our DFT code often warns that a k-mesh, which is shifted off Γ, lacks the crystal's symmetry. For 107 bulk crystals with that warning, the HSE06 gaps were within 0.1 eV of VASP's. Its effect on the slabs is untested. ", "warnings": ["AlInP₂'s bare levels, and so the dipole, are those of its partly filled plane, and may be far from a real surface's. So may the line-up, where the crystals hardly bond."]}, "run_times": ["structure search with the learned potential PET-MAD and D3 (74 atoms): 152 s on 16 vCPUs (AMD EPYC).", "r²SCAN+rVV10 potentials and edges of a bulk crystal in our DFT code, 2 runs (4 to 7 atoms): 5 s each on 16 vCPUs (AMD EPYC).", "HSE06 band edges of a bulk crystal in our DFT code, 2 runs (4 to 7 atoms): 7 s each on 16 vCPUs (AMD EPYC).", "r²SCAN+rVV10 relaxation of a slab in our DFT code, 3 runs (32 to 74 atoms): 44 to 96 s each on 16 vCPUs (Intel Xeon).", "r²SCAN+rVV10 single point of a slab in our DFT code, 3 runs (32 to 74 atoms): 24 to 50 s each on 16 vCPUs (Intel Xeon)."]}